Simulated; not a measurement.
{"property": "energy of a planar fault in a random alloy", "host": "Ag", "host_structure": "fcc", "alloy": "Ag(1−x)Zn(x) at x = 0.25", "fault": "midpoint of the slip by 1/6[1 1 -2] on (1 1 1)", "series": ["The midpoint of the slip by 1/6[1 1 -2] on (1 1 1) in fcc Ag(1−x)Zn(x)"], "definition": "The energy is the excess over the same cell before it slips, for each unit of area. The midpoint lies at or near the top of the slip's barrier. It's the mean over six planes, each slipped in turn, with no atoms changing places, and so with no segregation. The alloy is taken as random, in the host's structure, and needn't be stable so.", "method": "r²SCAN, with plane waves and PAW, in a leaning periodic cell of 72 atoms with no vacuum, and one fault in its 14 Å. The cell is a special quasirandom one of our own making, with as many guests in each plane, annealed so that their pairs, and the changes in those on slipping, are near a random alloy's. Its volume and atoms were relaxed. After each slip the atoms and the cell's height relaxed again, with each atomic plane's centre held sideways. The plane waves faded out smoothly about a cutoff of 420 eV, with Gaussian smearing of 0.2 eV, and energies are taken to zero width. It was relaxed on 3×3×2 k-points, and its energy is on 6×6×4. The DFT code's search for lower electronic states ran on each final structure, on the coarser mesh, and included magnetic ones. PBEsol and RPBE repeated every slip as single points on r²SCAN's structures, at 330 and 330 eV. The structures were scaled by 0.988 for PBEsol and 1.026 for RPBE, which brings the pure host to that functional's own volume. There is no spin–orbit coupling, and no vibration or temperature. r²SCAN took 3 such cells, from different seeds, and the energy is their mean. The other methods took the first alone, and add r²SCAN's change from that to the mean. The details below are the first's.", "known_errors": "The energy of slip hasn't been checked against measurements. Denser k-meshes moved three metallic alloys' energies by about 2 mJ/m² or less, which is up to a third of a small one. Six pure metals in this short cell were within 3 mJ/m² of their own records, which is 16% for Ag. Dilute cells from different seeds can be alike, and then understate the error. ", "fault_energy_mJ_per_m2": {"r2SCAN": 80.0, "PBEsol": 87.6, "RPBE": 66.3}, "agreement": "The methods agree on the sign. They span 21.3, or 27% of their mean size.", "by_cell_r2SCAN_mJ_per_m2": [78.8, 80.1, 81.0], "by_slip_mJ_per_m2": {"r2SCAN": [80.1, 66.4, 94.1, 72.0, 76.0, 84.0], "PBEsol": [86.2, 75.4, 103, 79.3, 80.6, 93.5], "RPBE": [65.1, 56.9, 77.0, 60.3, 61.4, 70.0]}, "standard_deviation_of_single_slips_r2SCAN_mJ_per_m2": 9.7, "at_the_fault_r2SCAN": {"on_the_coarser_mesh_mJ_per_m2": 98.3, "expansion_along_the_normal_ang": 0.06, "bonds_across_a_plane": {"Ag–Ag": {"count": 18.5, "mean_ang": 2.944}, "Ag–Zn": {"count": 10.3, "mean_ang": 2.829}, "Zn–Zn": {"count": 1.5, "mean_ang": 2.778}}}, "before_the_slip_r2SCAN": {"a_ang": 4.041, "a_over_the_host's": 0.9844, "bonds_in_the_cell": {"Ag–Ag": {"count": 242.0, "mean_ang": 2.883}, "Ag–Zn": {"count": 164.0, "mean_ang": 2.821}, "Zn–Zn": {"count": 26.0, "mean_ang": 2.869}}, "mean_bader_charges_e": {"Zn": 0.26, "Ag": -0.09}, "cell_ang": [[8.572, -4.949, 0.0], [0.0, 9.898, 0.0], [0.0, 0.0, 13.998]], "atoms_ang": ["Zn 1.420 0.818 1.185", "Ag 2.955 3.178 1.150", "Zn 4.308 0.767 1.155", "Zn 5.697 3.287 1.124", "Ag 7.118 0.769 1.056", "Ag -0.105 8.278 1.195", "Ag 1.412 5.779 1.168", "Ag 2.793 -1.582 1.184", "Ag 4.240 5.785 1.243", "Ag 5.695 -1.639 1.165", "Ag 7.079 -4.136 1.262", "Ag 0.101 3.241 1.115", "Ag 2.888 1.595 3.484", "Ag 4.428 4.151 3.534", "Ag 5.706 1.634 3.370", "Zn 7.163 4.128 3.529", "Ag -0.003 6.579 3.490", "Ag 1.365 -0.838 3.512", "Zn 2.840 6.573 3.501", "Ag 4.272 -0.972 3.537", "Zn 5.717 -3.301 3.538", "Ag 7.161 -0.867 3.469", "Ag 0.005 1.636 3.519", "Ag 1.519 4.133 3.500", "Ag -0.038 0.031 5.903", "Ag 1.510 2.471 5.899", "Ag 2.837 -0.019 5.847", "Zn 4.300 2.469 5.775", "Ag 5.668 0.051 5.813", "Ag 7.093 2.528 5.760", "Ag -0.018 4.911 5.827", "Ag 1.477 7.365 5.820", "Ag 2.978 4.920 5.843", "Zn 4.258 -2.475 5.849", "Zn 5.751 4.975 5.818", "Ag 7.023 -2.508 5.837", "Zn 1.416 0.811 8.191", "Zn 2.851 3.346 8.208", "Ag 4.172 0.964 8.143", "Ag 5.679 3.387 8.083", "Ag 7.132 0.866 8.151", "Ag 0.011 8.304 8.196", "Ag 1.442 5.706 8.160", "Ag 2.827 -1.613 8.190", "Ag 4.332 5.815 8.135", "Ag 5.684 -1.585 8.171", "Zn 7.148 -4.095 8.176", "Ag -0.003 3.219 8.174", "Zn 2.845 1.652 10.476", "Zn 4.297 4.148 10.483", "Ag 5.655 1.698 10.460", "Ag 7.123 4.127 10.496", "Ag 0.037 6.603 10.496", "Zn 1.440 -0.859 10.536", "Ag 2.897 6.594 10.500", "Ag 4.246 -0.756 10.531", "Ag 5.756 -3.303 10.476", "Ag 7.161 -0.780 10.538", "Ag 0.097 1.561 10.483", "Ag 1.499 4.050 10.530", "Ag 0.015 0.053 12.880", "Zn 1.421 2.490 12.822", "Ag 2.835 0.084 12.853", "Ag 4.272 2.461 12.769", "Zn 5.700 -0.017 12.800", "Ag 7.122 2.428 12.820", "Zn 0.030 4.959 12.807", "Ag 1.413 7.436 12.822", "Ag 2.823 4.924 12.847", "Ag 4.297 -2.445 12.850", "Ag 5.697 4.938 12.863", "Ag 7.180 -2.412 12.827"]}, "run_times": ["r²SCAN relaxation of the perfect crystal, in the DFT code (1 atoms): 11 s on 8 vCPUs (AMD EPYC).", "r²SCAN relaxation and single point of the perfect alloy, in the DFT code, 3 runs (72 atoms): 636 to 2,506 s each on 16 vCPUs (AMD EPYC, Intel Xeon).", "r²SCAN relaxation and single point of the alloy, slipped on one plane, in the DFT code, 18 runs (72 atoms): 628 to 3,109 s each on 16 vCPUs (AMD EPYC, AMD EPYC 9755, Intel Xeon).", "PBEsol search for the perfect crystal's volume, in the DFT code (1 atoms): 5 s on 8 vCPUs (AMD EPYC).", "PBEsol single points on r²SCAN's structures, in the DFT code, 7 runs (72 atoms): 293 to 473 s each on 16 vCPUs (AMD EPYC 9755, Intel Xeon, Intel Xeon 6975P-C).", "RPBE search for the perfect crystal's volume, in the DFT code (1 atoms): 6 s on 8 vCPUs (AMD EPYC).", "RPBE single points on r²SCAN's structures, in the DFT code, 7 runs (72 atoms): 243 to 641 s each on 16 vCPUs (AMD EPYC, Intel Xeon, Intel Xeon 6975P-C)."]}